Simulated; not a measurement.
{"material": "R-3 TiNb₃O₆(10-11) on P-4m2 InGaSb₂(100) [zincblende (110)]", "family": "junctions of semiconductors and insulators", "design": {"substrate": "InGaSb2", "film": "TiNb3O6", "fit": 1}, "method": "One abrupt interface between two stoichiometric slabs in vacuum, at 0 K, with the film strained to the substrate. Indices are on the axes of each space group's standard setting. Each crystal was relaxed beforehand in r²SCAN+rVV10 in VASP. The learned potential PET-MAD ranked its faces and endings, and with D3 chose the arrangement, and but for magnetic metals and some other magnets set the film's thinning and inner displacements and each slab's far face, which DFT holds as they are. r²SCAN+rVV10 in our DFT code (PAW, 480 eV, dipole correction) relaxed up to 6 Å on each side of the interface, and the same atoms of each slab alone, for up to three pairs of endings. The values are those of the pair with the highest work of separation less the cost of its two cuts, which is the potential's less what the bare slabs gain in DFT. Band edges are those of the unstrained bulk crystals in HSE06, plus any spin–orbit shift from r²SCAN in VASP, lined up by the atoms' potentials in each slab's middle, and followed to the interface along any field there.", "check_against_measurements": {"summary": "The valence offsets were compared with published measurements on 103 pairs, whatever face was measured, and the conduction offsets on 40, many of them derived from measured gaps. They were 0.91 and 0.93 eV off (root mean square). Half of the valence offsets were within 0.38 eV, but 19 missed by over 1 eV, and the worst by 3.9 eV. Sorted afterwards, those with a face that is said to be made neutral by a partly filled plane, or with a warning of a field, did no better than predicting no change, and those with a gap of over 6 eV were about 1.2 eV off. The work and the dipole are unchecked. About a fifth of the library was added after this comparison: most of its magnets, ordered alloys and semimetals, every crystal of over 24 atoms, and those with Pr, Nd or a noble gas.", "properties": {"valence offset": {"bar": "missed, with a mean error in a change of 0.92 eV, against a bar of 0.35 and 1.76 for predicting no change", "least_change_taken_as_resolved": "0.95 eV"}, "conduction offset": {"bar": "missed, with a mean error in a change of 0.70 eV, against a bar of 0.35 and 1.42 for predicting no change", "least_change_taken_as_resolved": "0.95 eV"}}}, "warnings": ["Under this face, InGaSb₂'s ordered cell has planes with unlike shares of In and Ga, where a random alloy's are alike. So its bare levels and the values belong to this ordering and ending, and needn't be the alloy's.", "InGaSb₂ is a small ordered cell, which stands for a crystal whose mixed atoms are usually disordered. Its gap and band edges may differ from a random one's by a few tenths of an eV.", "Nothing tests how far the two crystals would react in time, or whether this interface could be grown. Other faces, endings or oxygen contents can give very different values."], "caution": "Some of these results are doubtful; see the notes after them.", "substrate": {"formula": "InGaSb2", "space_group": "P-4m2", "lattice_lengths_A": [4.445, 4.445, 6.388], "face": "(100)", "cells_in_the_ending": 1, "outer_planes_before_relaxing": "InSb, GaSb at 2.2 Å", "on_the_relaxed_bare_face": "each element's outermost atom lies at a depth of 0.0 Å for Sb, 0.7 Å for In and 2.4 Å for Ga", "hse06_gap_eV": 0.11, "r2scan_rvv10_gap_without_spin_orbit_coupling_eV": 0.06, "spin_orbit_coupling_included": true, "bare_ionisation_energy_eV": 4.44, "bare_electron_affinity_eV": 4.32}, "film": {"formula": "TiNb3O6", "space_group": "R-3", "lattice_lengths_A": [7.904, 7.904, 14.392], "face": "(10-11)", "cells_in_the_ending": 1, "outer_planes_before_relaxing": "O, O at 0.5 Å, TiNbO at 0.9 Å, O₂ at 1.5 Å", "on_the_relaxed_bare_face": "each element's outermost atom lies at a depth of 0.0 Å for O, 0.8 Å for Nb and 1.2 Å for Ti", "note": "The lattice lengths are the unstrained crystal's, and the bare levels the strained film's.", "hse06_gap_eV": 1.35, "r2scan_rvv10_gap_without_spin_orbit_coupling_eV": 0.72, "spin_orbit_coupling_included": true, "bare_ionisation_energy_eV": 4.95, "bare_electron_affinity_eV": 3.6}, "fit": "2 cells of TiNb₃O₆(10-11) on 3 of InGaSb₂(100), with [1-210] along [011], in 85.2 Å² and 220 atoms; the film is strained by +3.1% and −1.7% in the plane and −0.4% along its normal", "values": {"valence_offset_eV": -0.55, "conduction_offset_eV": 0.68, "work_of_separation_J_per_m2": 0.85, "shortest_distance_across_A": 2.15, "interface_dipole_eV": -0.05, "alignment": "straddling (type I), with the lower conduction edge in InGaSb₂ and the higher valence edge in InGaSb₂"}, "standard_errors": {}, "definitions": {"valence_offset_eV": "The film's valence edge less the substrate's.", "conduction_offset_eV": "The film's conduction edge less the substrate's.", "work_of_separation_J_per_m2": "The energy to part the interface into two relaxed slabs, with the film still strained.", "shortest_distance_across_A": "The shortest distance between an atom of the substrate and one of the film.", "interface_dipole_eV": "How far joining raises the film's levels against the substrate's, from where a common vacuum level puts them."}, "search": ["the learned potential PET-MAD, with D3's dispersion, relaxed 32 placings of 2 pairs of endings, and has a work of separation of 0.84 J/m² for this one", "InGaSb₂ ends, before relaxing and in one cell of its face, in InSb, GaSb at 2.2 Å", "TiNb₃O₆ ends, before relaxing and in one cell of its face, in O, O at 0.5 Å, TiNbO at 0.9 Å, O₂ at 1.5 Å", "InGaSb₂'s indices are on its ordered cell's axes, and its (100) is the (110) face of its parent zincblende"], "other_endings": ["in the same DFT with InGaSb₂ ending in GaSb, InSb at 2.2 Å, which ranks 0.04 J/m² behind: valence offset −0.55 eV, conduction offset +0.68 eV, dipole −0.19 eV and work of separation 0.81 J/m², with a bare ionisation energy of 4.59 eV for InGaSb₂ and O–Ga nearest across (its joined cell's furthest atom, of Ga, moved 0.68 Å)"], "bonding": "shortest distance across 2.15 Å (O–In, the film's atom first); contacts within 1.17 times their covalent radii and 0.7 Å of both atoms' shortest: O–In 2.3 per nm² at 2.15–2.19 Å, Ti–Sb 2.3 per nm² at 2.93–3.10 Å, Nb–Sb 1.2 per nm² at 3.08 Å", "structure": {"cell_A": [[4.445, 6.388, 0.0], [-8.889, 6.388, 0.0], [0.0, 0.0, 60.48]], "symbols": "Ga Sb In Sb Ga Sb In Sb Ga Sb In Sb Ga Sb In Sb Ga Sb In Sb Ga Sb In Sb Ga Sb In Sb Ga Sb In Sb Ga Sb In Sb Ga Sb In Sb Ga Sb In Sb Ga Sb In Sb Ga Sb In Sb Ga Sb In Sb Ga Sb In Sb O O Nb Ti O O O Nb Nb O O Nb Nb O O O Ti Nb O O O O Nb Ti O O O Nb Nb O O Nb Nb O O O Ti Nb O O O O Nb Ti O O O Nb Nb O O Nb Nb O O O Ti Nb O O O O Nb Ti O O O Nb Nb O O Nb Nb O O O Ti Nb O O O O Nb Ti O O O Nb Nb O O Nb Nb O O O Ti Nb O O O O Nb Ti O O O Nb Nb O O Nb Nb O O O Ti Nb O O O O Nb Ti O O O Nb Nb O O Nb Nb O O O Ti Nb O O O O Nb Ti O O O Nb Nb O O Nb Nb O O O Ti Nb O O", "substrate_atoms": 60, "positions_from_the_learned_potential_A": [[-2.23, 9.15, 8.27], [-4.45, 7.95, 7.41], [-4.44, 6.47, 9.84], [-2.22, 11.12, 10.0], [-2.22, 9.58, 12.17], [-4.44, 8.1, 12.17], [-4.44, 6.39, 14.39], [-2.22, 11.07, 14.39], [-2.22, 9.58, 16.62], [-4.44, 8.1, 16.62], [-4.44, 6.39, 18.84], [-2.22, 11.07, 18.84], [-2.22, 9.58, 21.06], [-4.44, 8.1, 21.06], [-4.46, 6.42, 23.31], [-2.23, 11.09, 23.24], [-2.17, 9.59, 25.42], [-4.48, 8.22, 25.51], [-4.47, 6.12, 27.33], [-2.21, 10.82, 27.7], [-6.67, 9.15, 8.27], [-0.0, 1.56, 7.41], [0.0, 0.08, 9.84], [2.22, 4.74, 10.0], [2.22, 3.19, 12.17], [0.0, 1.71, 12.17], [0.0, 0.0, 14.39], [2.22, 4.68, 14.39], [2.22, 3.19, 16.62], [0.0, 1.71, 16.62], [0.0, 0.0, 18.84], [2.22, 4.68, 18.84], [2.22, 3.19, 21.06], [0.0, 1.71, 21.06], [0.02, 0.05, 23.32], [2.25, 4.72, 23.26], [2.22, 3.4, 25.57], [0.06, 1.82, 25.51], [-4.31, 12.65, 27.5], [2.25, 4.77, 27.86], [-2.23, 2.76, 8.27], [-0.0, 7.95, 7.41], [0.0, 6.47, 9.84], [-2.22, 4.74, 10.0], [-2.22, 3.19, 12.17], [-0.0, 8.1, 12.17], [-0.0, 6.39, 14.39], [-2.22, 4.68, 14.39], [-2.22, 3.19, 16.62], [-0.0, 8.1, 16.62], [-0.0, 6.39, 18.84], [-2.22, 4.68, 18.84], [-2.22, 3.19, 21.06], [-0.0, 8.1, 21.06], [-0.01, 6.36, 23.27], [-2.25, 4.67, 23.27], [-2.26, 3.13, 25.45], [-0.02, 8.03, 25.51], [-0.19, 6.35, 27.75], [-2.27, 4.49, 27.69], [2.81, 4.62, 53.07], [-3.29, 9.72, 52.61], [-5.36, 9.38, 52.3], [-2.4, 8.19, 51.85], [-0.6, 8.63, 52.07], [-4.37, 7.56, 51.7], [-2.01, 6.31, 51.57], [2.79, 5.45, 51.32], [-3.51, 10.87, 50.85], [-5.78, 4.95, 50.71], [-2.58, 8.96, 50.16], [-0.41, 9.47, 50.1], [-4.58, 8.45, 49.72], [0.23, 7.63, 49.42], [-4.02, 6.32, 49.26], [-3.29, 11.6, 48.92], [0.69, 5.9, 48.81], [-5.22, 10.98, 48.68], [1.65, 4.05, 48.3], [-4.49, 9.19, 47.83], [0.84, 6.24, 46.97], [-5.3, 11.36, 46.49], [1.56, 4.44, 46.13], [-4.33, 9.49, 45.99], [-2.6, 10.17, 45.92], [-6.33, 9.08, 45.55], [-3.93, 7.76, 45.36], [-5.82, 6.94, 45.05], [-3.23, 5.93, 44.67], [-1.09, 6.43, 44.54], [-4.55, 10.41, 44.11], [-2.41, 10.92, 43.97], [2.41, 3.53, 43.59], [-1.7, 9.1, 43.28], [-5.98, 7.77, 43.09], [-3.03, 6.67, 42.72], [-1.3, 7.35, 42.65], [-4.97, 6.02, 42.51], [-7.01, 5.49, 42.15], [2.42, 4.23, 41.67], [-1.14, 7.66, 40.81], [-5.06, 6.4, 40.33], [-0.43, 5.87, 39.97], [2.57, 4.53, 39.83], [-4.58, 11.6, 39.76], [-1.64, 10.5, 39.39], [-5.92, 9.18, 39.2], [-1.14, 8.36, 38.89], [-5.21, 7.35, 38.51], [-3.07, 7.85, 38.38], [2.35, 5.45, 37.95], [-2.17, 5.95, 37.81], [-6.24, 4.95, 37.43], [-3.68, 10.52, 37.12], [-1.29, 9.2, 36.93], [-5.02, 8.1, 36.56], [-3.28, 8.78, 36.49], [-0.29, 7.45, 36.35], [-2.33, 6.91, 35.99], [0.43, 5.65, 35.51], [-3.13, 9.09, 34.65], [-0.37, 7.85, 34.18], [-2.4, 7.31, 33.8], [0.59, 5.99, 33.68], [-4.33, 6.68, 33.54], [-3.61, 11.94, 33.23], [-5.64, 4.26, 33.05], [-3.07, 9.81, 32.72], [-0.51, 8.83, 32.37], [-5.03, 9.3, 32.21], [0.4, 6.94, 31.79], [-4.11, 7.42, 31.59], [-1.52, 6.45, 31.22], [3.26, 5.56, 30.97], [-3.26, 10.7, 30.79], [-0.29, 9.63, 30.41], [-5.23, 10.12, 30.38], [-2.21, 8.95, 30.13], [-4.25, 8.5, 29.8], [-1.31, 7.27, 29.38], [-3.86, 4.62, 53.07], [-1.06, 3.33, 52.61], [-3.14, 2.99, 52.3], [-0.18, 1.8, 51.85], [-7.27, 8.63, 52.07], [2.3, 7.56, 51.7], [-8.67, 6.31, 51.57], [-3.88, 5.45, 51.32], [-1.29, 4.49, 50.85], [0.89, 4.95, 50.71], [-0.36, 2.57, 50.16], [1.81, 3.08, 50.1], [-2.36, 2.06, 49.72], [-6.44, 7.63, 49.42], [2.65, 6.32, 49.26], [-1.06, 5.22, 48.92], [-5.98, 5.9, 48.81], [-3.0, 4.59, 48.68], [-5.02, 4.05, 48.3], [-2.26, 2.8, 47.83], [-5.83, 6.24, 46.97], [-3.08, 4.98, 46.49], [-5.11, 4.44, 46.13], [-2.11, 3.1, 45.99], [-0.37, 3.79, 45.92], [0.34, 9.08, 45.55], [-1.71, 1.37, 45.36], [0.84, 6.94, 45.05], [3.44, 5.93, 44.67], [-7.75, 6.43, 44.54], [-2.33, 4.03, 44.11], [-0.19, 4.53, 43.97], [-4.26, 3.53, 43.59], [0.52, 2.71, 43.28], [0.69, 7.77, 43.09], [3.63, 6.67, 42.72], [-7.97, 7.35, 42.65], [1.7, 6.02, 42.51], [-0.34, 5.49, 42.15], [-4.25, 4.23, 41.67], [-7.81, 7.66, 40.81], [1.6, 6.4, 40.33], [-7.1, 5.87, 39.97], [-4.1, 4.53, 39.83], [-2.36, 5.21, 39.76], [0.58, 4.11, 39.39], [-3.69, 2.8, 39.2], [1.08, 1.98, 38.89], [1.46, 7.35, 38.51], [-0.85, 1.46, 38.38], [-4.31, 5.45, 37.95], [-4.4, 12.34, 37.81], [0.42, 4.95, 37.43], [-1.46, 4.14, 37.12], [0.93, 2.81, 36.93], [1.65, 8.1, 36.56], [-1.06, 2.39, 36.49], [-6.95, 7.45, 36.35], [-0.1, 0.53, 35.99], [-6.23, 5.65, 35.51], [-0.91, 2.7, 34.65], [-7.02, 7.83, 34.19], [-0.18, 0.9, 33.82], [-6.07, 5.99, 33.67], [2.33, 6.68, 33.6], [-1.38, 5.57, 33.21], [1.04, 4.26, 33.08], [-0.84, 3.43, 32.76], [-7.19, 8.8, 32.4], [-2.79, 2.95, 32.25], [-6.29, 6.93, 31.78], [2.55, 7.4, 31.65], [-8.22, 6.42, 31.25], [-3.37, 5.59, 30.88], [-0.96, 4.31, 30.8], [1.89, 3.15, 30.49], [-2.95, 3.74, 30.43], [-0.04, 2.51, 30.21], [-2.05, 2.04, 29.88], [-8.26, 7.22, 29.37]], "relaxed_positions_A": [[-2.23, 9.15, 8.27], [-4.45, 7.95, 7.41], [-4.44, 6.47, 9.84], [-2.22, 11.12, 10.0], [-2.22, 9.58, 12.17], [-4.44, 8.1, 12.17], [-4.44, 6.39, 14.39], [-2.22, 11.07, 14.39], [-2.22, 9.58, 16.62], [-4.44, 8.1, 16.62], [-4.44, 6.39, 18.84], [-2.22, 11.07, 18.84], [-2.22, 9.58, 21.06], [-4.44, 8.1, 21.06], [-4.46, 6.43, 23.32], [-2.23, 11.09, 23.24], [-2.16, 9.59, 25.41], [-4.48, 8.24, 25.52], [-4.51, 6.16, 27.35], [-2.21, 10.82, 27.71], [-6.67, 9.15, 8.27], [-0.0, 1.56, 7.41], [0.0, 0.08, 9.84], [2.22, 4.74, 10.0], [2.22, 3.19, 12.17], [0.0, 1.71, 12.17], [0.0, 0.0, 14.39], [2.22, 4.68, 14.39], [2.22, 3.19, 16.62], [0.0, 1.71, 16.62], [0.0, 0.0, 18.84], [2.22, 4.68, 18.84], [2.22, 3.19, 21.06], [0.0, 1.71, 21.06], [0.02, 0.06, 23.32], [2.25, 4.73, 23.25], [2.22, 3.42, 25.56], [0.07, 1.83, 25.51], [-4.3, 12.65, 27.48], [2.28, 4.77, 27.85], [-2.23, 2.76, 8.27], [-0.0, 7.95, 7.41], [0.0, 6.47, 9.84], [-2.22, 4.74, 10.0], [-2.22, 3.19, 12.17], [0.0, 8.1, 12.17], [0.0, 6.39, 14.39], [-2.22, 4.68, 14.39], [-2.22, 3.19, 16.62], [0.0, 8.1, 16.62], [0.0, 6.39, 18.84], [-2.22, 4.68, 18.84], [-2.22, 3.19, 21.06], [0.0, 8.1, 21.06], [-0.02, 6.36, 23.28], [-2.26, 4.67, 23.28], [-2.27, 3.13, 25.46], [-0.02, 8.02, 25.53], [-0.16, 6.32, 27.77], [-2.3, 4.52, 27.69], [2.82, 4.61, 53.06], [-3.28, 9.7, 52.6], [-5.35, 9.36, 52.29], [-2.39, 8.18, 51.84], [-0.59, 8.61, 52.05], [-4.36, 7.54, 51.69], [-2.0, 6.29, 51.56], [2.8, 5.44, 51.31], [-3.5, 10.86, 50.84], [-5.77, 4.94, 50.69], [-2.57, 8.95, 50.14], [-0.4, 9.45, 50.09], [-4.57, 8.43, 49.71], [0.24, 7.61, 49.41], [-4.01, 6.31, 49.24], [-3.28, 11.59, 48.91], [0.7, 5.88, 48.8], [-5.21, 10.96, 48.67], [1.66, 4.03, 48.29], [-4.48, 9.17, 47.82], [0.85, 6.22, 46.96], [-5.29, 11.35, 46.48], [1.57, 4.42, 46.12], [-4.33, 9.48, 45.97], [-2.59, 10.16, 45.91], [-6.32, 9.06, 45.54], [-3.92, 7.74, 45.35], [-5.81, 6.92, 45.04], [-3.22, 5.91, 44.66], [-1.08, 6.41, 44.52], [-4.54, 10.4, 44.1], [-2.4, 10.9, 43.96], [2.42, 3.51, 43.57], [-1.69, 9.08, 43.27], [-5.97, 7.76, 43.07], [-3.02, 6.66, 42.71], [-1.29, 7.34, 42.64], [-4.96, 6.01, 42.49], [-7.0, 5.47, 42.14], [2.43, 4.21, 41.66], [-1.14, 7.65, 40.8], [-5.05, 6.39, 40.32], [-0.42, 5.85, 39.96], [2.58, 4.51, 39.81], [-4.57, 11.58, 39.75], [-1.64, 10.48, 39.38], [-5.91, 9.17, 39.19], [-1.13, 8.35, 38.88], [-5.2, 7.34, 38.5], [-3.06, 7.84, 38.36], [2.36, 5.44, 37.94], [-2.16, 5.94, 37.8], [-6.23, 4.94, 37.42], [-3.68, 10.51, 37.11], [-1.29, 9.18, 36.92], [-5.01, 8.08, 36.55], [-3.27, 8.76, 36.48], [-0.28, 7.43, 36.33], [-2.32, 6.9, 35.98], [0.44, 5.64, 35.5], [-3.12, 9.07, 34.64], [-0.36, 7.83, 34.17], [-2.39, 7.29, 33.79], [0.6, 5.96, 33.66], [-4.31, 6.63, 33.55], [-3.6, 11.92, 33.24], [-5.63, 4.22, 33.05], [-3.07, 9.8, 32.72], [-0.49, 8.8, 32.35], [-5.02, 9.29, 32.23], [0.41, 6.91, 31.79], [-4.11, 7.4, 31.59], [-1.53, 6.43, 31.22], [3.25, 5.54, 30.95], [-3.25, 10.68, 30.82], [-0.31, 9.62, 30.4], [-5.26, 10.11, 30.44], [-2.23, 8.93, 30.14], [-4.28, 8.49, 29.81], [-1.3, 7.23, 29.4], [-3.85, 4.61, 53.06], [-1.05, 3.32, 52.6], [-3.13, 2.97, 52.29], [-0.17, 1.79, 51.84], [-7.26, 8.61, 52.05], [2.31, 7.54, 51.69], [-8.66, 6.29, 51.56], [-3.87, 5.44, 51.31], [-1.28, 4.47, 50.84], [0.9, 4.94, 50.69], [-0.35, 2.56, 50.14], [1.82, 3.06, 50.09], [-2.35, 2.05, 49.71], [-6.43, 7.61, 49.41], [2.66, 6.31, 49.24], [-1.05, 5.2, 48.91], [-5.97, 5.88, 48.8], [-2.99, 4.58, 48.67], [-5.01, 4.03, 48.29], [-2.25, 2.78, 47.82], [-5.82, 6.22, 46.96], [-3.07, 4.96, 46.48], [-5.1, 4.42, 46.12], [-2.1, 3.09, 45.97], [-0.36, 3.77, 45.91], [0.35, 9.06, 45.54], [-1.7, 1.35, 45.35], [0.85, 6.92, 45.04], [3.45, 5.91, 44.66], [-7.74, 6.41, 44.52], [-2.32, 4.01, 44.1], [-0.18, 4.51, 43.96], [-4.25, 3.51, 43.57], [0.53, 2.69, 43.27], [0.7, 7.76, 43.07], [3.64, 6.66, 42.71], [-7.96, 7.34, 42.64], [1.71, 6.01, 42.49], [-0.33, 5.47, 42.14], [-4.24, 4.21, 41.66], [-7.8, 7.65, 40.8], [1.61, 6.39, 40.32], [-7.09, 5.85, 39.96], [-4.09, 4.51, 39.81], [-2.35, 5.2, 39.75], [0.59, 4.1, 39.38], [-3.68, 2.78, 39.19], [1.09, 1.96, 38.88], [1.46, 7.34, 38.5], [-0.84, 1.45, 38.36], [-4.3, 5.44, 37.94], [-4.39, 12.33, 37.8], [0.43, 4.94, 37.42], [-1.45, 4.12, 37.11], [0.94, 2.79, 36.92], [1.66, 8.08, 36.55], [-1.05, 2.38, 36.48], [-6.94, 7.43, 36.33], [-0.1, 0.51, 35.98], [-6.22, 5.64, 35.5], [-0.9, 2.69, 34.64], [-7.01, 7.81, 34.19], [-0.17, 0.88, 33.82], [-6.06, 5.96, 33.66], [2.35, 6.63, 33.61], [-1.37, 5.55, 33.22], [1.04, 4.22, 33.07], [-0.85, 3.42, 32.75], [-7.18, 8.77, 32.38], [-2.79, 2.93, 32.26], [-6.28, 6.9, 31.78], [2.54, 7.39, 31.65], [-8.22, 6.4, 31.25], [-3.38, 5.58, 30.87], [-0.98, 4.29, 30.82], [1.88, 3.14, 30.47], [-2.98, 3.74, 30.44], [-0.05, 2.49, 30.19], [-2.07, 2.04, 29.9], [-8.26, 7.18, 29.37]], "largest_force_eV_per_A": 0.05}, "notes_on_the_results": {"warnings": ["r²SCAN inverts InGaSb₂'s bands, at least with spin–orbit coupling, so its shifts are those of its p and s levels at Γ, which were told apart once beforehand. Its edges are less sure for that."]}, "run_times": ["structure search with the learned potential PET-MAD and D3 (220 atoms): 465 s on 16 vCPUs (AMD EPYC).", "r²SCAN+rVV10 potentials and edges of a bulk crystal in our DFT code, 2 runs (4 to 20 atoms): 4 to 7 s each on 16 vCPUs (AMD EPYC).", "HSE06 band edges of a bulk crystal in our DFT code (4 atoms): 6 s on 16 vCPUs (AMD EPYC).", "HSE06 band edges of a bulk crystal in our DFT code (20 atoms): 40 s on 60 vCPUs (AMD EPYC).", "r²SCAN+rVV10 relaxation of a slab in our DFT code, 5 runs (60 to 220 atoms): 74 to 1,356 s each on 16 vCPUs (Intel Xeon).", "r²SCAN+rVV10 single point of a slab in our DFT code, 5 runs (60 to 220 atoms): 49 to 852 s each on 16 vCPUs (Intel Xeon)."]}